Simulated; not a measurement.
{"series": "Diffusion of C along grain boundaries of Rh (fcc)", "what_changes": "the boundary", "about": "These values are gathered from the members' own records, and the series may have further members that aren't given here. A pair of members is compared in the methods that have both. The methods disagree on it if two put it in opposite orders, each by more than any stated margin, and it's otherwise too close to tell if one is within that margin. Signs are counted likewise. A percentage is null where the mean size is within the margin. Agreement between methods doesn't show that they're right.", "quantities": [{"quantity": "activation energy in the easiest direction, in eV"}, {"quantity": "segregation energy of the lowest state, in eV (negative where it's bound)", "methods_and_checks": ["r²SCAN forms and saddles in the DFT code, from a learned potential's search, with the other methods as single points on those structures, scaled to their own lattices. They're at 0 K, with one defect in a small periodic cell. Each activation energy counts from the lowest state in its own cell, so a boundary that binds the mover can have a higher one than the crystal and still carry more. H, B, C, N and O were made to travel only as interstitials. This sort missed its lab check, of activation energies in metals. Differences between guests in one metal were off by 0.41 eV, or 148% of their measured size. Differences between metals' self-diffusion were off by 0.50 eV, or 54% of their measured size. Most guests' measurements are of the triple product, which includes segregation, and were compared with the route's top over the guest in the perfect crystal. The median of three of our higher-energy boundaries stood for a polycrystal. Each was taken in its easiest direction, though a real polycrystal needs the harder ones too."], "members": [{"member": "Σ3 (111)[1-10] symmetric tilt boundary", "r²SCAN": 0.0, "PBEsol": 0.0, "RPBE": 0.0}, {"member": "Σ11 (113)[1-10] symmetric tilt boundary", "r²SCAN": -0.3, "PBEsol": -0.41, "RPBE": -0.22}, {"member": "Σ3 (112)[1-10] symmetric tilt boundary", "r²SCAN": -0.46, "PBEsol": -0.55, "RPBE": -0.33}, {"member": "Σ9 (221)[1-10] symmetric tilt boundary", "r²SCAN": -0.65, "PBEsol": -0.65, "RPBE": -0.49}, {"member": "Σ5 (001) twist boundary", "note": "For C as an interstitial, at the boundary: its highest hop along [-130] moves 5 atoms at once, by 6.9 Å in all, in a cell only 8.5 Å wide, so its barrier may depend on that width.", "r²SCAN": -0.58, "PBEsol": -0.63, "RPBE": -0.46}, {"member": "Σ9 (114)[1-10] symmetric tilt boundary", "r²SCAN": -0.55, "PBEsol": -0.55, "RPBE": -0.45}, {"member": "Σ7 (321)[-111] symmetric tilt boundary", "r²SCAN": -0.45, "PBEsol": -0.41, "RPBE": -0.36}, {"member": "Σ5 (210)[001] symmetric tilt boundary", "r²SCAN": -1.04, "PBEsol": -1.09, "RPBE": -0.89}, {"member": "Σ5 (310)[001] symmetric tilt boundary", "r²SCAN": -0.86, "PBEsol": -0.82, "RPBE": -0.7}], "agreement": {"margin": 0.05, "all methods": {"on_each_member's_sign": {"agree": 8, "disagree": 0, "too_close_to_tell": 1}, "on_each_pair's_order": {"agree": 30, "disagree": 0, "too_close_to_tell": 6}}, "PBEsol against r²SCAN": {"on_each_member's_sign": {"agree": 8, "disagree": 0, "too_close_to_tell": 1}, "on_each_pair's_order": {"agree": 31, "disagree": 0, "too_close_to_tell": 5}, "mean_difference": -0.0244, "mean_absolute_difference_as_percent_of_the_mean_size": 7.8, "mean_absolute_difference_in_changes_between_members_as_percent_of_their_mean_size": 17.9}, "RPBE against r²SCAN": {"on_each_member's_sign": {"agree": 8, "disagree": 0, "too_close_to_tell": 1}, "on_each_pair's_order": {"agree": 32, "disagree": 0, "too_close_to_tell": 4}, "mean_difference": 0.11, "mean_absolute_difference_as_percent_of_the_mean_size": 20.2, "mean_absolute_difference_in_changes_between_members_as_percent_of_their_mean_size": 16.2}}}, {"quantity": "activation energy in the easiest direction less the perfect crystal's, in eV"}, {"quantity": "activation energy of that mover's dilute flux in the easiest direction less the perfect crystal's, in eV (with the segregation energy counted)"}]}